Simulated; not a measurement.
{"material": "F-43m SiGe(110) on P4₂/mnm Bi₂MgO₆(110)", "family": "junctions of semiconductors and insulators", "design": {"substrate": "Bi2MgO6", "film": "SiGe", "fit": 1}, "method": "One abrupt interface between two stoichiometric slabs in vacuum, at 0 K, with the film strained to the substrate. Indices are on the axes of each space group's standard setting. Each crystal was relaxed beforehand in r²SCAN+rVV10 in VASP. The learned potential PET-MAD ranked its faces and endings, and with D3 chose the arrangement, and but for magnetic metals and some other magnets set the film's thinning and inner displacements and each slab's far face, which DFT holds as they are. r²SCAN+rVV10 in our DFT code (PAW, 480 eV, dipole correction) relaxed up to 6 Å on each side of the interface, and the same atoms of each slab alone, for up to three pairs of endings. The values are those of the pair with the highest work of separation less the cost of its two cuts, which is the potential's less what the bare slabs gain in DFT. Band edges are those of the unstrained bulk crystals in HSE06, plus any spin–orbit shift from r²SCAN in VASP, lined up by the atoms' potentials in each slab's middle, and followed to the interface along any field there.", "check_against_measurements": {"summary": "The valence offsets were compared with published measurements on 103 pairs, whatever face was measured, and the conduction offsets on 40, many of them derived from measured gaps. They were 0.91 and 0.93 eV off (root mean square). Half of the valence offsets were within 0.38 eV, but 19 missed by over 1 eV, and the worst by 3.9 eV. Sorted afterwards, those with a face that is said to be made neutral by a partly filled plane, or with a warning of a field, did no better than predicting no change, and those with a gap of over 6 eV were about 1.2 eV off. The work and the dipole are unchecked. About a fifth of the library was added after this comparison: most of its magnets, ordered alloys and semimetals, every crystal of over 24 atoms, and those with Pr, Nd or a noble gas.", "properties": {"valence offset": {"bar": "missed, with a mean error in a change of 0.92 eV, against a bar of 0.35 and 1.76 for predicting no change", "least_change_taken_as_resolved": "0.95 eV"}, "conduction offset": {"bar": "missed, with a mean error in a change of 0.70 eV, against a bar of 0.35 and 1.42 for predicting no change", "least_change_taken_as_resolved": "0.95 eV"}}}, "known_limit": "Our DFT code often warns that a k-mesh, which is shifted off Γ, lacks the crystal's symmetry. For 107 bulk crystals with that warning, the HSE06 gaps were within 0.1 eV of VASP's. Its effect on the slabs is untested.", "warnings": ["Spin–orbit coupling may close or invert Bi₂MgO₆'s gap, which these edges don't allow for, so they may be out by a few tenths of an eV.", "Nothing tests how far the two crystals would react in time, or whether this interface could be grown. Other faces, endings or oxygen contents can give very different values."], "caution": "Some of these results are doubtful; see the notes after them.", "substrate": {"formula": "Bi2MgO6", "space_group": "P4_2/mnm", "lattice_lengths_A": [4.826, 4.826, 9.764], "face": "(110)", "cells_in_the_ending": 1, "outer_planes_before_relaxing": "O₃, Bi₄Mg₂O₆ at 1.4 Å, O₃ at 2.7 Å", "on_the_relaxed_bare_face": "each element's outermost atom lies at a depth of 0.0 Å for O, 1.3 Å for Bi and 1.3 Å for Mg", "hse06_gap_eV": 1.07, "r2scan_rvv10_gap_without_spin_orbit_coupling_eV": 0.1, "spin_orbit_coupling_included": true, "bare_ionisation_energy_eV": 8.86, "bare_electron_affinity_eV": 7.8}, "film": {"formula": "SiGe", "space_group": "F-43m", "lattice_lengths_A": [5.53, 5.53, 5.53], "face": "(110)", "cells_in_the_ending": 1, "outer_planes_before_relaxing": "SiGe, SiGe at 2.0 Å", "on_the_relaxed_bare_face": "each element's outermost atom lies at a depth of 0.0 Å for Ge and 0.7 Å for Si", "note": "The lattice lengths are the unstrained crystal's, and the bare levels the strained film's.", "hse06_gap_eV": 1.01, "r2scan_rvv10_gap_without_spin_orbit_coupling_eV": 0.72, "spin_orbit_coupling_included": true, "bare_ionisation_energy_eV": 5.17, "bare_electron_affinity_eV": 4.16}, "fit": "3 cells of SiGe(110) on 1 of Bi₂MgO₆(110), with [1-1-2] along [1-10], in 66.6 Å² and 204 atoms; the film is strained by +1.9% and +0.8% in the plane and −0.6% along its normal", "values": {"valence_offset_eV": 1.9, "conduction_offset_eV": 1.84, "work_of_separation_J_per_m2": 4.64, "shortest_distance_across_A": 1.6, "interface_dipole_eV": -1.8, "alignment": "a broken gap (type III), with the lower conduction edge in Bi₂MgO₆ and the higher valence edge in SiGe"}, "standard_errors": {"valence_offset_eV": 0.2, "conduction_offset_eV": 0.2, "interface_dipole_eV": 0.2}, "definitions": {"valence_offset_eV": "The film's valence edge less the substrate's.", "conduction_offset_eV": "The film's conduction edge less the substrate's.", "work_of_separation_J_per_m2": "The energy to part the interface into two relaxed slabs, with the film still strained.", "shortest_distance_across_A": "The shortest distance between an atom of the substrate and one of the film.", "interface_dipole_eV": "How far joining raises the film's levels against the substrate's, from where a common vacuum level puts them.", "standard_errors": "Rough allowances for tied endings, a field in a slab, charge in r²SCAN's bands or a semimetal's gap on the k-mesh. They aren't statistical, and leave out the method's own error."}, "search": ["the learned potential PET-MAD, with D3's dispersion, relaxed 32 placings, and has a work of separation of 4.70 J/m² for this one", "Bi₂MgO₆ ends, before relaxing and in one cell of its face, in O₃, Bi₄Mg₂O₆ at 1.4 Å, O₃ at 2.7 Å", "SiGe ends, before relaxing and in one cell of its face, in SiGe, SiGe at 2.0 Å", "the far face of SiGe, away from the interface, is capped with hydrogen, which the count of atoms includes"], "other_endings": [], "bonding": "shortest distance across 1.60 Å (Si–O, the film's atom first); contacts within 1.17 times their covalent radii and 0.7 Å of both atoms' shortest: Si–O 6.0 per nm² at 1.60–1.65 Å, Ge–O 6.0 per nm² at 1.80–2.00 Å", "structure": {"cell_A": [[6.825, 0.0, 0.0], [0.0, 9.764, 0.0], [0.0, 0.0, 60.48]], "symbols": "O O O Bi Bi Bi Bi Mg Mg O O O O O O O O O O O O Bi Bi Bi Bi Mg Mg O O O O O O O O O O O O Bi Bi Bi Bi Mg Mg O O O O O O O O O O O O Bi Bi Bi Bi Mg Mg O O O O O O O O O O O O Bi Bi Bi Bi Mg Mg O O O O O O O O O O O O Bi Bi Bi Bi Mg Mg O O O O O O O O O O O O Bi Bi Bi Bi Mg Mg O O O O O O O O O Ge Si Ge Si Ge Si Ge Si Ge Si Ge Si Ge Si Ge Si Ge Si Ge Si Ge Si Ge Si H H Ge Si Ge Si Ge Si Ge Si Ge Si Ge Si Ge Si Ge Si Ge Si Ge Si Ge Si Ge Si H H Ge Si Ge Si Ge Si Ge Si Ge Si Ge Si Ge Si Ge Si Ge Si Ge Si Ge Si Ge Si H H", "substrate_atoms": 126, "positions_from_the_learned_potential_A": [[3.41, 0.0, 6.59], [3.39, 3.24, 6.7], [3.41, 6.52, 6.69], [0.01, 3.23, 8.13], [6.82, 6.54, 8.12], [3.41, 8.13, 7.88], [3.42, 1.64, 7.88], [6.82, 0.0, 8.15], [3.41, 4.88, 7.88], [5.52, 4.88, 7.77], [1.31, 4.89, 7.76], [5.57, 8.17, 7.87], [1.26, 1.6, 7.88], [1.26, 8.17, 7.88], [5.57, 1.6, 7.86], [3.41, 6.51, 9.33], [3.41, 3.24, 9.33], [3.42, 9.76, 9.28], [6.82, 9.76, 10.13], [6.82, 3.29, 10.15], [6.82, 6.48, 10.15], [3.41, 3.26, 11.43], [3.41, 6.51, 11.42], [6.82, 8.14, 11.49], [0.0, 1.62, 11.49], [3.41, 9.76, 11.39], [6.82, 4.88, 11.49], [2.06, 4.88, 11.45], [4.77, 4.88, 11.45], [2.09, 8.16, 11.43], [4.74, 1.6, 11.43], [4.74, 8.16, 11.43], [2.09, 1.6, 11.43], [0.0, 6.49, 12.76], [0.0, 3.27, 12.76], [0.0, 0.0, 12.8], [3.41, 0.0, 13.51], [3.41, 3.27, 13.55], [3.41, 6.49, 13.55], [0.0, 3.25, 14.86], [0.0, 6.51, 14.86], [3.41, 8.14, 14.86], [3.41, 1.63, 14.86], [0.0, 0.0, 14.86], [3.41, 4.88, 14.86], [5.47, 4.88, 14.86], [1.35, 4.88, 14.86], [5.51, 8.15, 14.86], [1.31, 1.61, 14.86], [1.31, 8.15, 14.86], [5.51, 1.61, 14.86], [3.41, 6.49, 16.17], [3.41, 3.27, 16.17], [3.41, 0.0, 16.21], [0.0, 0.0, 16.92], [0.0, 3.27, 16.96], [0.0, 6.49, 16.96], [3.41, 3.25, 18.27], [3.41, 6.51, 18.27], [0.0, 8.14, 18.27], [0.0, 1.63, 18.27], [3.41, 0.0, 18.27], [0.0, 4.88, 18.27], [2.06, 4.88, 18.27], [4.76, 4.88, 18.27], [2.1, 8.15, 18.27], [4.72, 1.61, 18.27], [4.72, 8.15, 18.27], [2.1, 1.61, 18.27], [0.0, 6.49, 19.58], [0.0, 3.27, 19.58], [0.0, 0.0, 19.62], [3.41, 0.0, 20.33], [3.41, 3.27, 20.37], [3.41, 6.49, 20.37], [0.0, 3.25, 21.68], [0.0, 6.51, 21.68], [3.41, 8.14, 21.68], [3.41, 1.63, 21.68], [0.0, 0.0, 21.68], [3.41, 4.88, 21.68], [5.47, 4.88, 21.68], [1.35, 4.88, 21.68], [5.51, 8.15, 21.68], [1.31, 1.61, 21.68], [1.31, 8.15, 21.68], [5.51, 1.61, 21.68], [3.41, 6.49, 22.99], [3.41, 3.27, 22.99], [3.41, 0.0, 23.03], [0.0, 0.0, 23.75], [0.0, 3.27, 23.79], [0.0, 6.49, 23.79], [3.44, 3.29, 25.04], [3.4, 6.52, 25.06], [6.82, 8.12, 25.08], [0.0, 1.63, 25.1], [3.4, 0.01, 25.05], [0.02, 4.88, 25.07], [2.07, 4.9, 25.14], [4.78, 4.93, 25.1], [2.08, 8.14, 25.08], [4.73, 1.62, 25.12], [4.72, 8.15, 25.2], [2.12, 1.65, 25.23], [6.7, 6.53, 26.48], [0.09, 3.23, 26.42], [0.07, 9.72, 26.56], [3.39, 9.69, 27.04], [3.67, 3.46, 27.13], [3.2, 6.57, 27.26], [6.16, 3.64, 28.36], [0.75, 6.83, 28.42], [3.97, 8.22, 28.35], [3.34, 1.7, 28.29], [0.17, 0.48, 28.63], [3.13, 4.92, 28.42], [5.9, 6.21, 29.69], [1.22, 4.83, 28.48], [6.64, 9.65, 30.63], [0.7, 2.35, 29.61], [1.89, 9.21, 29.28], [5.39, 1.51, 28.37], [2.86, 6.45, 29.94], [3.97, 3.6, 29.73], [3.95, 9.61, 30.6], [2.25, 6.59, 52.61], [2.29, 8.99, 52.63], [5.68, 6.58, 50.72], [3.42, 5.75, 50.72], [2.27, 6.58, 48.78], [0.0, 5.75, 48.78], [5.68, 6.58, 46.84], [3.42, 5.75, 46.84], [2.27, 6.58, 44.89], [0.0, 5.75, 44.89], [3.41, 3.32, 42.95], [3.42, 5.75, 42.95], [2.27, 6.58, 41.01], [0.0, 5.75, 41.01], [5.68, 6.58, 39.06], [3.42, 5.75, 39.06], [2.27, 6.58, 37.12], [0.0, 5.75, 37.12], [5.69, 6.53, 35.15], [3.41, 5.74, 35.2], [2.2, 6.61, 33.35], [6.82, 5.7, 33.16], [5.56, 6.7, 31.39], [3.33, 5.95, 31.4], [2.96, 6.1, 53.89], [1.59, 9.48, 53.86], [4.52, 0.09, 52.61], [4.57, 2.48, 52.63], [1.13, 0.07, 50.72], [5.7, 9.0, 50.72], [4.55, 0.07, 48.78], [2.28, 9.0, 48.78], [1.13, 0.07, 46.84], [5.69, 9.0, 46.84], [4.55, 0.07, 44.89], [2.28, 9.0, 44.89], [5.68, 6.58, 42.95], [5.69, 9.0, 42.95], [4.55, 0.07, 41.01], [2.28, 9.0, 41.01], [1.13, 0.07, 39.06], [5.69, 9.0, 39.06], [4.55, 0.07, 37.12], [2.28, 9.0, 37.12], [1.13, 0.1, 35.17], [5.73, 8.97, 35.25], [4.55, 0.12, 33.44], [2.31, 8.97, 33.28], [1.99, 9.73, 30.99], [5.32, 9.13, 31.37], [5.24, 9.36, 53.89], [3.87, 2.97, 53.86], [6.8, 3.34, 52.61], [0.02, 5.74, 52.63], [3.41, 3.33, 50.72], [1.15, 2.49, 50.72], [6.82, 3.32, 48.78], [4.55, 2.5, 48.78], [3.41, 3.32, 46.84], [1.14, 2.49, 46.84], [6.82, 3.32, 44.89], [4.55, 2.49, 44.89], [1.13, 0.07, 42.95], [1.14, 2.49, 42.95], [6.82, 3.32, 41.01], [4.55, 2.49, 41.01], [3.41, 3.32, 39.06], [1.14, 2.49, 39.06], [6.82, 3.32, 37.12], [4.55, 2.49, 37.12], [3.42, 3.33, 35.17], [1.13, 2.52, 35.12], [0.03, 3.23, 33.06], [4.55, 2.53, 33.19], [3.31, 3.58, 31.38], [1.31, 2.31, 31.11], [0.68, 2.85, 53.89], [6.14, 6.22, 53.86]], "relaxed_positions_A": [[3.41, 0.0, 6.59], [3.39, 3.24, 6.7], [3.41, 6.52, 6.69], [0.01, 3.23, 8.13], [6.82, 6.54, 8.12], [3.41, 8.13, 7.88], [3.42, 1.64, 7.88], [6.82, 0.0, 8.15], [3.41, 4.88, 7.88], [5.52, 4.88, 7.77], [1.31, 4.89, 7.76], [5.57, 8.17, 7.87], [1.26, 1.6, 7.88], [1.26, 8.17, 7.88], [5.57, 1.6, 7.86], [3.41, 6.51, 9.33], [3.41, 3.24, 9.33], [3.42, 9.76, 9.28], [6.82, 9.76, 10.13], [6.82, 3.29, 10.15], [6.82, 6.48, 10.15], [3.41, 3.26, 11.43], [3.41, 6.51, 11.42], [6.82, 8.14, 11.49], [0.0, 1.62, 11.49], [3.41, 9.76, 11.39], [6.82, 4.88, 11.49], [2.06, 4.88, 11.45], [4.77, 4.88, 11.45], [2.09, 8.16, 11.43], [4.74, 1.6, 11.43], [4.74, 8.16, 11.43], [2.09, 1.6, 11.43], [0.0, 6.49, 12.76], [0.0, 3.27, 12.76], [0.0, 0.0, 12.8], [3.41, 0.0, 13.51], [3.41, 3.27, 13.55], [3.41, 6.49, 13.55], [0.0, 3.25, 14.86], [0.0, 6.51, 14.86], [3.41, 8.14, 14.86], [3.41, 1.63, 14.86], [0.0, 0.0, 14.86], [3.41, 4.88, 14.86], [5.47, 4.88, 14.86], [1.35, 4.88, 14.86], [5.51, 8.15, 14.86], [1.31, 1.61, 14.86], [1.31, 8.15, 14.86], [5.51, 1.61, 14.86], [3.41, 6.49, 16.17], [3.41, 3.27, 16.17], [3.41, 0.0, 16.21], [0.0, 0.0, 16.92], [0.0, 3.27, 16.96], [0.0, 6.49, 16.96], [3.41, 3.25, 18.27], [3.41, 6.51, 18.27], [0.0, 8.14, 18.27], [0.0, 1.63, 18.27], [3.41, 0.0, 18.27], [0.0, 4.88, 18.27], [2.06, 4.88, 18.27], [4.76, 4.88, 18.27], [2.1, 8.15, 18.27], [4.72, 1.61, 18.27], [4.72, 8.15, 18.27], [2.1, 1.61, 18.27], [0.0, 6.49, 19.58], [0.0, 3.27, 19.58], [0.0, 0.0, 19.62], [3.41, 0.0, 20.33], [3.41, 3.27, 20.37], [3.41, 6.49, 20.37], [0.0, 3.25, 21.68], [0.0, 6.51, 21.68], [3.41, 8.14, 21.68], [3.41, 1.63, 21.68], [0.0, 0.0, 21.68], [3.41, 4.88, 21.68], [5.47, 4.88, 21.68], [1.35, 4.88, 21.68], [5.51, 8.15, 21.68], [1.31, 1.61, 21.68], [1.31, 8.15, 21.68], [5.51, 1.61, 21.68], [3.41, 6.49, 22.99], [3.41, 3.27, 22.99], [3.41, 0.0, 23.03], [0.0, 0.0, 23.75], [0.0, 3.27, 23.79], [0.0, 6.49, 23.79], [3.43, 3.28, 25.05], [3.41, 6.52, 25.07], [6.83, 8.12, 25.09], [-0.0, 1.63, 25.11], [3.41, 0.0, 25.07], [0.02, 4.88, 25.08], [2.07, 4.9, 25.11], [4.78, 4.92, 25.1], [2.09, 8.14, 25.07], [4.73, 1.62, 25.1], [4.73, 8.15, 25.17], [2.12, 1.64, 25.19], [6.71, 6.53, 26.47], [0.1, 3.23, 26.42], [0.08, 9.72, 26.56], [3.41, 9.69, 27.06], [3.61, 3.44, 27.12], [3.22, 6.56, 27.24], [6.16, 3.65, 28.37], [0.72, 6.83, 28.44], [3.92, 8.21, 28.41], [3.37, 1.69, 28.33], [0.18, 0.47, 28.66], [3.12, 4.91, 28.42], [5.86, 6.23, 29.66], [1.21, 4.84, 28.49], [6.62, 9.64, 30.59], [0.69, 2.37, 29.59], [1.89, 9.19, 29.3], [5.42, 1.54, 28.32], [2.84, 6.45, 29.92], [3.98, 3.59, 29.72], [3.95, 9.67, 30.57], [2.24, 6.6, 52.6], [2.29, 9.0, 52.61], [5.67, 6.59, 50.7], [3.41, 5.76, 50.71], [2.27, 6.58, 48.76], [-0.0, 5.76, 48.77], [5.68, 6.59, 46.82], [3.41, 5.76, 46.82], [2.26, 6.59, 44.88], [-0.0, 5.76, 44.88], [3.4, 3.33, 42.94], [3.41, 5.76, 42.94], [2.26, 6.59, 40.99], [-0.0, 5.76, 40.99], [5.68, 6.59, 39.05], [3.41, 5.76, 39.05], [2.26, 6.59, 37.11], [-0.0, 5.76, 37.11], [5.67, 6.54, 35.13], [3.41, 5.74, 35.19], [2.18, 6.61, 33.34], [6.81, 5.7, 33.15], [5.53, 6.72, 31.38], [3.31, 5.95, 31.4], [2.95, 6.11, 53.87], [1.59, 9.48, 53.84], [4.52, 0.09, 52.6], [4.56, 2.49, 52.61], [1.12, 0.08, 50.7], [5.69, 9.01, 50.71], [4.54, 0.08, 48.76], [2.27, 9.01, 48.77], [1.13, 0.08, 46.82], [5.68, 9.01, 46.82], [4.54, 0.08, 44.88], [2.27, 9.01, 44.88], [5.68, 6.59, 42.94], [5.68, 9.01, 42.94], [4.54, 0.08, 40.99], [2.27, 9.01, 40.99], [1.13, 0.08, 39.05], [5.68, 9.01, 39.05], [4.54, 0.08, 37.11], [2.27, 9.01, 37.11], [1.12, 0.12, 35.16], [5.73, 8.98, 35.24], [4.55, 0.13, 33.44], [2.31, 8.97, 33.29], [2.01, 9.76, 31.01], [5.3, 9.15, 31.37], [5.23, 9.37, 53.87], [3.86, 2.98, 53.84], [6.79, 3.35, 52.6], [0.01, 5.75, 52.61], [3.4, 3.33, 50.7], [1.14, 2.5, 50.71], [6.82, 3.33, 48.76], [4.55, 2.5, 48.77], [3.4, 3.33, 46.82], [1.14, 2.5, 46.82], [6.81, 3.33, 44.88], [4.55, 2.5, 44.88], [1.13, 0.08, 42.94], [1.14, 2.5, 42.94], [6.81, 3.33, 40.99], [4.55, 2.5, 40.99], [3.4, 3.33, 39.05], [1.14, 2.5, 39.05], [6.81, 3.33, 37.11], [4.55, 2.5, 37.11], [3.41, 3.34, 35.16], [1.13, 2.53, 35.11], [0.03, 3.23, 33.06], [4.55, 2.54, 33.21], [3.32, 3.59, 31.39], [1.31, 2.34, 31.1], [0.68, 2.86, 53.87], [6.14, 6.23, 53.84]], "largest_force_eV_per_A": 0.021}, "notes_on_the_results": {"warnings": ["The slab of Bi₂MgO₆ carries a field, by which its levels are put 0.17 eV lower at the interface than in its middle. The values are less sure for that.", "Alone, the slab of SiGe has states deep in its gap, as a face that isn't fully reconstructed does. Its bare levels, the dipole and the work may therefore be far from a real surface's, and so may the line-up where the crystals hardly bond.", "In r²SCAN's narrower gaps the two crystals' bands overlap, so charge that passes between them may make the offsets too small.", "The joined cell has rearranged, moving an atom of O in Bi₂MgO₆ by 2.8 Å, and another search could end elsewhere.", "The crystals have begun to react or mix, and the values include that. These atoms have lost at least half of their shortest bonds to their own crystal, and are bonded to the other: 1 O of Bi₂MgO₆ (from Bi to Ge) and 2 O of Bi₂MgO₆ (from Bi to Si)."]}, "run_times": ["structure search with the learned potential PET-MAD and D3 (204 atoms): 722 s on 16 vCPUs (AMD EPYC).", "r²SCAN+rVV10 potentials and edges of a bulk crystal in our DFT code, 2 runs (2 to 18 atoms): 3 to 6 s each on 16 vCPUs (AMD EPYC).", "HSE06 band edges of a bulk crystal in our DFT code, 2 runs (2 to 18 atoms): 4 to 12 s each on 16 vCPUs (AMD EPYC).", "r²SCAN+rVV10 relaxation of a slab in our DFT code, 3 runs (78 to 204 atoms): 92 to 948 s each on 16 vCPUs (AMD EPYC, Intel Xeon).", "r²SCAN+rVV10 single point of a slab in our DFT code, 3 runs (78 to 204 atoms): 32 to 215 s each on 16 vCPUs (AMD EPYC)."]}